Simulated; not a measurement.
{"material": "C2/m MgV₂O₆(10-1) on P2₁/c La₂SiO₅(010)", "family": "junctions of semiconductors and insulators", "design": {"substrate": "La2SiO5", "film": "MgV2O6", "fit": 1}, "method": "One abrupt interface between two stoichiometric slabs in vacuum, at 0 K, with the film strained to the substrate. Indices are on the axes of each space group's standard setting. Each crystal was relaxed beforehand in r²SCAN+rVV10 in VASP. The learned potential PET-MAD ranked its faces and endings, and with D3 chose the arrangement, and but for magnetic metals and some other magnets set the film's thinning and inner displacements and each slab's far face, which DFT holds as they are. r²SCAN+rVV10 in our DFT code (PAW, 480 eV, dipole correction) relaxed up to 6 Å on each side of the interface, and the same atoms of each slab alone, for up to three pairs of endings. The values are those of the pair with the highest work of separation less the cost of its two cuts, which is the potential's less what the bare slabs gain in DFT. Band edges are those of the unstrained bulk crystals in HSE06, plus any spin–orbit shift from r²SCAN in VASP, lined up by the atoms' potentials in each slab's middle, and followed to the interface along any field there.", "check_against_measurements": {"summary": "The valence offsets were compared with published measurements on 103 pairs, whatever face was measured, and the conduction offsets on 40, many of them derived from measured gaps. They were 0.91 and 0.93 eV off (root mean square). Half of the valence offsets were within 0.38 eV, but 19 missed by over 1 eV, and the worst by 3.9 eV. Sorted afterwards, those with a face that is said to be made neutral by a partly filled plane, or with a warning of a field, did no better than predicting no change, and those with a gap of over 6 eV were about 1.2 eV off. The work and the dipole are unchecked. About a fifth of the library was added after this comparison: most of its magnets, ordered alloys and semimetals, every crystal of over 24 atoms, and those with Pr, Nd or a noble gas.", "properties": {"valence offset": {"bar": "missed, with a mean error in a change of 0.92 eV, against a bar of 0.35 and 1.76 for predicting no change", "least_change_taken_as_resolved": "0.95 eV"}, "conduction offset": {"bar": "missed, with a mean error in a change of 0.70 eV, against a bar of 0.35 and 1.42 for predicting no change", "least_change_taken_as_resolved": "0.95 eV"}}}, "known_limit": "Our DFT code often warns that a k-mesh, which is shifted off Γ, lacks the crystal's symmetry. For 107 bulk crystals with that warning, the HSE06 gaps were within 0.1 eV of VASP's. Its effect on the slabs is untested.", "warnings": ["Only those faces of La₂SiO₅ that have small cells were tried, so it may have one of lower energy.", "Nothing tests how far the two crystals would react in time, or whether this interface could be grown. Other faces, endings or oxygen contents can give very different values."], "caution": "Some of these results are doubtful; see the notes after them.", "substrate": {"formula": "La2SiO5", "space_group": "P2_1/c", "lattice_lengths_A": [9.279, 7.502, 7.012], "face": "(010)", "cells_in_the_ending": 1, "outer_planes_before_relaxing": "O, La₂O₂ at 0.8 Å, SiO at 1.3 Å, O at 1.6 Å", "on_the_relaxed_bare_face": "each element's outermost atom lies at a depth of 0.0 Å for O, 0.9 Å for La and 1.2 Å for Si", "hse06_gap_eV": 6.24, "r2scan_rvv10_gap_without_spin_orbit_coupling_eV": 5.07, "spin_orbit_coupling_included": true, "bare_ionisation_energy_eV": 6.88, "bare_electron_affinity_eV": 0.64}, "film": {"formula": "MgV2O6", "space_group": "C2/m", "lattice_lengths_A": [9.242, 3.469, 6.634], "face": "(10-1)", "cells_in_the_ending": 1, "outer_planes_before_relaxing": "O, O at 0.4 Å, MgVO at 1.0 Å, VO at 1.4 Å", "on_the_relaxed_bare_face": "each element's outermost atom lies at a depth of 0.0 Å for O, 0.7 Å for V and 1.2 Å for Mg", "note": "The lattice lengths are the unstrained crystal's, and the bare levels the strained film's.", "hse06_gap_eV": 3.98, "r2scan_rvv10_gap_without_spin_orbit_coupling_eV": 2.85, "spin_orbit_coupling_included": false, "bare_ionisation_energy_eV": 8.82, "bare_electron_affinity_eV": 4.83}, "fit": "2 cells of MgV₂O₆(10-1) on 1 of La₂SiO₅(010), with [010] along [001], in 61.7 Å² and 188 atoms; the film is strained by +3.0% and −3.7% in the plane and +0.3% along its normal", "values": {"valence_offset_eV": -0.59, "conduction_offset_eV": -2.85, "work_of_separation_J_per_m2": 1.05, "shortest_distance_across_A": 1.84, "interface_dipole_eV": 1.35, "alignment": "staggered (type II), with the lower conduction edge in MgV₂O₆ and the higher valence edge in La₂SiO₅"}, "standard_errors": {}, "definitions": {"valence_offset_eV": "The film's valence edge less the substrate's.", "conduction_offset_eV": "The film's conduction edge less the substrate's.", "work_of_separation_J_per_m2": "The energy to part the interface into two relaxed slabs, with the film still strained.", "shortest_distance_across_A": "The shortest distance between an atom of the substrate and one of the film.", "interface_dipole_eV": "How far joining raises the film's levels against the substrate's, from where a common vacuum level puts them."}, "search": ["the learned potential PET-MAD, with D3's dispersion, relaxed 32 placings, and has a work of separation of 1.17 J/m² for this one", "La₂SiO₅ ends, before relaxing and in one cell of its face, in O, La₂O₂ at 0.8 Å, SiO at 1.3 Å, O at 1.6 Å", "MgV₂O₆ ends, before relaxing and in one cell of its face, in O, O at 0.4 Å, MgVO at 1.0 Å, VO at 1.4 Å"], "other_endings": [], "bonding": "shortest distance across 1.84 Å (V–O, the film's atom first); contacts within 1.17 times their covalent radii and 0.7 Å of both atoms' shortest: V–O 1.6 per nm² at 1.84 Å, Mg–O 1.6 per nm² at 2.03 Å, O–La 6.5 per nm² at 2.36–2.86 Å", "structure": {"cell_A": [[7.012, 0.0, 0.0], [-2.962, 8.794, 0.0], [0.0, 0.0, 51.2]], "symbols": "O La O O La Si O O O O Si La O O La O O La O O La Si O O O O Si La O O La O O La O O La Si O O O O Si La O O La O O La O O La Si O O O O Si La O O La O O La O O La Si O O O O Si La O O La O O O O V Mg V O O O O O O V Mg V O O O O O O V Mg V O O O O O O V Mg V O O O O O O V Mg V O O O O O O V Mg V O O O O O O V Mg V O O O O O O V Mg V O O O O O O V Mg V O O O O O O V Mg V O O O O O O V Mg V O O O O O O V Mg V O O O", "substrate_atoms": 80, "positions_from_the_learned_potential_A": [[-0.28, 3.74, 6.89], [0.92, 5.48, 7.94], [-0.18, 1.08, 7.68], [1.03, 7.81, 7.68], [-1.1, 8.63, 7.73], [-0.38, 2.65, 8.04], [-1.25, 6.3, 8.12], [3.27, 5.42, 8.47], [0.81, 3.13, 9.1], [5.29, 2.62, 9.04], [4.55, 6.11, 9.19], [5.16, 0.14, 9.37], [2.8, 0.94, 9.49], [4.35, 7.7, 9.6], [3.1, 3.39, 9.88], [4.91, 5.21, 10.49], [1.33, 5.25, 10.53], [-0.47, 3.4, 11.25], [0.95, 7.77, 11.38], [6.35, 1.0, 11.41], [1.57, 0.08, 11.43], [1.12, 6.2, 11.81], [1.72, 2.57, 11.86], [4.19, 3.19, 12.12], [-0.13, 5.59, 12.66], [2.35, 6.22, 12.91], [2.91, 2.63, 12.97], [2.44, 8.69, 13.32], [-2.3, 7.8, 13.33], [3.11, 1.05, 13.38], [4.55, 5.37, 13.54], [2.68, 3.58, 14.24], [-0.83, 3.58, 14.28], [1.04, 5.37, 14.98], [6.62, 1.05, 15.14], [1.2, 7.8, 15.19], [-1.06, 8.69, 15.2], [-0.59, 2.63, 15.55], [-1.16, 6.22, 15.6], [3.38, 5.59, 15.85], [0.67, 3.2, 16.42], [5.21, 2.58, 16.67], [4.64, 6.17, 16.72], [5.11, 0.1, 17.07], [2.85, 0.99, 17.08], [-2.57, 7.74, 17.13], [3.01, 3.42, 17.29], [4.88, 5.21, 17.99], [1.37, 5.21, 18.03], [-0.5, 3.42, 18.73], [0.94, 7.74, 18.89], [6.35, 0.99, 18.94], [1.61, 0.1, 18.95], [1.13, 6.17, 19.3], [1.7, 2.58, 19.35], [4.18, 3.2, 19.6], [-0.15, 5.62, 20.12], [2.35, 6.22, 20.4], [2.92, 2.59, 20.46], [2.47, 8.72, 20.88], [-2.29, 7.77, 20.85], [3.11, 1.02, 20.86], [4.53, 5.35, 21.04], [2.7, 3.55, 21.73], [-0.77, 3.53, 21.6], [0.98, 5.36, 22.37], [-0.22, 1.1, 22.6], [1.21, 7.83, 22.74], [-1.1, 8.61, 22.83], [-0.54, 2.68, 22.97], [-1.21, 6.05, 23.13], [3.28, 5.54, 23.3], [0.68, 3.41, 23.77], [5.11, 2.49, 23.84], [4.54, 6.1, 24.21], [5.22, 0.12, 24.57], [2.66, 1.08, 24.77], [4.33, 7.69, 24.35], [3.06, 3.36, 24.49], [4.61, 5.09, 25.46], [4.39, 1.25, 44.31], [-0.32, 8.13, 44.12], [0.85, 3.85, 43.71], [-1.95, 8.16, 43.57], [-0.35, 5.39, 43.16], [0.91, 2.34, 43.05], [-2.1, 6.41, 43.35], [2.68, 2.2, 42.45], [-1.99, 8.79, 42.05], [-0.65, 4.77, 41.28], [0.95, 2.69, 40.93], [-0.5, 7.22, 40.36], [2.7, 2.54, 40.38], [-2.13, 8.52, 40.09], [-0.58, 5.65, 39.85], [2.66, 0.96, 39.85], [1.16, 5.49, 39.31], [2.78, 3.42, 38.95], [1.3, 8.1, 38.14], [-0.58, 6.02, 37.78], [0.89, 1.74, 37.25], [4.67, 5.87, 37.23], [2.75, 3.02, 36.97], [0.83, 0.18, 36.72], [4.61, 4.31, 36.68], [2.58, 0.03, 36.16], [-2.27, 6.76, 35.81], [2.72, 2.63, 35.0], [0.83, 0.56, 34.64], [-0.65, 5.08, 34.11], [2.58, 0.41, 34.09], [4.71, 6.36, 33.83], [2.79, 3.51, 33.57], [-0.44, 7.64, 33.54], [4.54, 3.36, 33.02], [2.65, 1.3, 32.66], [1.17, 5.97, 31.86], [2.8, 3.91, 31.49], [-2.2, 8.43, 30.87], [1.03, 3.72, 30.98], [2.56, 0.86, 30.63], [-2.28, 6.81, 30.43], [1.04, 2.19, 30.34], [-0.55, 6.74, 29.86], [4.66, 4.66, 29.55], [2.25, 0.49, 28.17], [-2.26, 6.98, 28.09], [2.13, 2.75, 26.72], [-0.42, 7.18, 27.69], [4.93, 4.74, 27.45], [2.05, 1.05, 26.56], [-0.21, 5.58, 27.24], [4.55, 1.39, 26.61], [-0.28, 7.9, 26.19], [0.88, 1.25, 44.31], [3.19, 8.13, 44.12], [4.36, 3.85, 43.71], [1.56, 8.16, 43.57], [3.16, 5.39, 43.16], [4.42, 2.34, 43.05], [1.4, 6.41, 43.35], [6.18, 2.2, 42.45], [1.52, 8.79, 42.05], [2.86, 4.77, 41.28], [4.45, 2.69, 40.93], [3.01, 7.22, 40.36], [-0.8, 2.54, 40.38], [1.37, 8.52, 40.09], [2.93, 5.65, 39.85], [6.16, 0.96, 39.85], [4.67, 5.49, 39.31], [-0.72, 3.42, 38.95], [-2.2, 8.1, 38.14], [2.92, 6.02, 37.78], [4.4, 1.74, 37.25], [1.16, 5.87, 37.23], [-0.76, 3.02, 36.97], [4.34, 0.18, 36.72], [1.1, 4.31, 36.68], [6.08, 0.03, 36.16], [1.24, 6.76, 35.81], [-0.79, 2.63, 35.0], [4.34, 0.56, 34.64], [2.85, 5.08, 34.11], [6.08, 0.41, 34.09], [1.2, 6.36, 33.83], [-0.71, 3.51, 33.57], [3.06, 7.64, 33.54], [1.03, 3.36, 33.02], [6.16, 1.3, 32.66], [4.68, 5.97, 31.86], [-0.72, 3.83, 31.48], [1.24, 8.44, 30.94], [4.53, 3.71, 30.92], [6.04, 0.82, 30.72], [1.19, 6.85, 30.45], [4.41, 2.15, 30.36], [2.98, 6.72, 29.9], [1.09, 4.71, 29.63], [6.06, 0.5, 28.76], [1.23, 7.33, 28.43], [-0.73, 3.15, 27.77], [2.94, 6.85, 27.85], [1.07, 4.13, 27.75], [6.01, 1.51, 27.43], [2.82, 5.2, 27.55], [0.28, 0.94, 26.29], [2.67, 7.49, 26.37]], "relaxed_positions_A": [[-0.28, 3.74, 6.89], [0.92, 5.48, 7.94], [-0.18, 1.08, 7.68], [1.03, 7.81, 7.68], [-1.1, 8.63, 7.73], [-0.38, 2.65, 8.04], [-1.25, 6.3, 8.12], [3.27, 5.42, 8.47], [0.81, 3.13, 9.1], [5.29, 2.62, 9.04], [4.55, 6.11, 9.19], [5.16, 0.14, 9.37], [2.8, 0.94, 9.49], [4.35, 7.7, 9.6], [3.1, 3.39, 9.88], [4.91, 5.21, 10.49], [1.33, 5.25, 10.53], [-0.47, 3.4, 11.25], [0.95, 7.77, 11.38], [6.35, 1.0, 11.41], [1.57, 0.08, 11.43], [1.12, 6.2, 11.81], [1.72, 2.57, 11.86], [4.19, 3.19, 12.12], [-0.13, 5.59, 12.66], [2.35, 6.22, 12.91], [2.91, 2.63, 12.97], [2.44, 8.69, 13.32], [-2.3, 7.8, 13.33], [3.11, 1.05, 13.38], [4.55, 5.37, 13.54], [2.68, 3.58, 14.24], [-0.83, 3.58, 14.28], [1.04, 5.37, 14.98], [6.62, 1.05, 15.14], [1.2, 7.8, 15.19], [-1.06, 8.69, 15.2], [-0.59, 2.63, 15.55], [-1.16, 6.22, 15.6], [3.38, 5.59, 15.85], [0.67, 3.2, 16.42], [5.21, 2.58, 16.67], [4.64, 6.17, 16.72], [5.11, 0.1, 17.07], [2.85, 0.99, 17.08], [-2.57, 7.74, 17.13], [3.01, 3.42, 17.29], [4.88, 5.21, 17.99], [1.37, 5.21, 18.03], [-0.5, 3.42, 18.73], [0.94, 7.74, 18.89], [6.35, 0.99, 18.94], [1.61, 0.1, 18.95], [1.13, 6.17, 19.3], [1.7, 2.58, 19.35], [4.18, 3.2, 19.6], [-0.15, 5.62, 20.14], [2.34, 6.22, 20.41], [2.92, 2.6, 20.47], [2.46, 8.73, 20.85], [-2.3, 7.78, 20.86], [3.11, 1.03, 20.89], [4.53, 5.35, 21.02], [2.71, 3.55, 21.75], [-0.76, 3.54, 21.63], [0.97, 5.36, 22.36], [-0.24, 1.09, 22.62], [1.2, 7.84, 22.77], [-1.11, 8.59, 22.81], [-0.54, 2.68, 22.98], [-1.22, 6.06, 23.13], [3.25, 5.55, 23.33], [0.68, 3.4, 23.8], [5.11, 2.49, 23.86], [4.53, 6.12, 24.22], [5.24, 0.12, 24.54], [2.64, 1.07, 24.82], [4.34, 7.71, 24.4], [3.06, 3.38, 24.47], [4.61, 5.09, 25.47], [4.38, 1.22, 44.32], [-0.32, 8.1, 44.12], [0.85, 3.82, 43.71], [-1.95, 8.13, 43.57], [-0.35, 5.36, 43.16], [0.91, 2.3, 43.05], [-2.1, 6.38, 43.36], [2.68, 2.17, 42.45], [-1.99, 8.76, 42.05], [-0.65, 4.74, 41.28], [0.95, 2.66, 40.94], [-0.5, 7.19, 40.37], [2.7, 2.51, 40.38], [-2.14, 8.49, 40.09], [-0.58, 5.62, 39.85], [2.65, 0.93, 39.85], [1.16, 5.46, 39.31], [2.78, 3.39, 38.95], [1.3, 8.06, 38.15], [-0.59, 5.99, 37.79], [0.89, 1.71, 37.26], [4.67, 5.84, 37.24], [2.74, 2.99, 36.98], [0.83, 0.15, 36.72], [4.61, 4.28, 36.69], [2.58, -0.0, 36.17], [-2.27, 6.72, 35.81], [2.72, 2.6, 35.0], [0.83, 0.53, 34.64], [-0.66, 5.05, 34.12], [2.58, 0.38, 34.09], [4.7, 6.33, 33.83], [2.79, 3.48, 33.58], [-0.45, 7.61, 33.54], [4.54, 3.33, 33.02], [2.65, 1.26, 32.67], [1.17, 5.93, 31.86], [2.8, 3.89, 31.5], [-2.21, 8.42, 30.9], [1.04, 3.71, 30.98], [2.56, 0.82, 30.54], [-2.27, 6.8, 30.45], [1.06, 2.18, 30.34], [-0.55, 6.73, 29.9], [4.66, 4.64, 29.55], [2.28, 0.45, 28.22], [-2.26, 6.95, 28.13], [2.16, 2.75, 26.77], [-0.42, 7.18, 27.7], [4.94, 4.74, 27.43], [2.07, 1.06, 26.58], [-0.22, 5.56, 27.27], [4.55, 1.36, 26.64], [-0.29, 7.87, 26.2], [0.88, 1.22, 44.32], [3.18, 8.1, 44.12], [4.36, 3.82, 43.71], [1.55, 8.13, 43.57], [3.15, 5.36, 43.16], [4.42, 2.3, 43.05], [1.4, 6.38, 43.36], [6.18, 2.17, 42.45], [1.52, 8.76, 42.05], [2.85, 4.74, 41.28], [4.45, 2.66, 40.94], [3.0, 7.19, 40.37], [-0.81, 2.51, 40.38], [1.37, 8.49, 40.09], [2.92, 5.62, 39.85], [6.16, 0.93, 39.85], [4.67, 5.46, 39.31], [-0.73, 3.39, 38.95], [-2.2, 8.06, 38.15], [2.92, 5.99, 37.79], [4.4, 1.71, 37.26], [1.16, 5.84, 37.24], [-0.76, 2.99, 36.98], [4.34, 0.15, 36.72], [1.1, 4.28, 36.69], [6.08, -0.0, 36.17], [1.23, 6.72, 35.81], [-0.79, 2.6, 35.0], [4.33, 0.53, 34.64], [2.85, 5.05, 34.12], [6.08, 0.38, 34.09], [1.2, 6.33, 33.83], [-0.72, 3.48, 33.58], [3.06, 7.61, 33.54], [1.03, 3.33, 33.02], [6.15, 1.26, 32.67], [4.68, 5.93, 31.86], [-0.72, 3.8, 31.49], [1.24, 8.43, 30.96], [4.53, 3.7, 30.92], [6.02, 0.79, 30.72], [1.2, 6.83, 30.46], [4.4, 2.14, 30.36], [2.98, 6.7, 29.93], [1.09, 4.7, 29.63], [6.08, 0.48, 28.78], [1.24, 7.31, 28.45], [-0.74, 3.13, 27.8], [2.93, 6.84, 27.86], [1.07, 4.12, 27.75], [6.01, 1.49, 27.45], [2.81, 5.19, 27.56], [0.3, 0.97, 26.32], [2.67, 7.5, 26.39]], "largest_force_eV_per_A": 0.023}, "notes_on_the_results": {"warnings": ["The joined cell has rearranged, moving an atom of O in MgV₂O₆ by 1.2 Å, and another search could end elsewhere.", "The crystals have begun to react or mix, and the values include that. These atoms have lost at least half of their shortest bonds to their own crystal, and are bonded to the other: 1 O of MgV₂O₆ (from V to La)."]}, "run_times": ["structure search with the learned potential PET-MAD and D3 (188 atoms): 564 s on 16 vCPUs (AMD EPYC).", "r²SCAN+rVV10 potentials and edges of a bulk crystal in our DFT code, 2 runs (9 to 32 atoms): 6 to 19 s each on 16 vCPUs (AMD EPYC, Intel Xeon).", "HSE06 band edges of a bulk crystal in our DFT code (32 atoms): 12 s on 60 vCPUs (AMD EPYC).", "HSE06 band edges of a bulk crystal in our DFT code (9 atoms): 11 s on 16 vCPUs (Intel Xeon).", "r²SCAN+rVV10 relaxation of a slab in our DFT code, 3 runs (80 to 188 atoms): 71 to 896 s each on 16 vCPUs (AMD EPYC, Intel Xeon).", "r²SCAN+rVV10 single point of a slab in our DFT code, 3 runs (80 to 188 atoms): 65 to 203 s each on 16 vCPUs (AMD EPYC, Intel Xeon)."]}